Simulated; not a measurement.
{"formula": "Y2Sc3In4", "space_group": "Pnma", "property": "Bader charges", "method": {"name": "r²SCAN, with Bader's analysis of the density", "program": "our DFT code", "known_error": "In our tests on over 100 crystals, our DFT code's and VASP's mean charges of an element differed by 0.01 e in the median, and by about 0.3 e at most, in perchlorates, where our DFT code's match a calculation with all the electrons."}, "notes": ["A Bader charge is not an oxidation state: in a salt it's usually smaller, and in an alloy it also counts how the atoms share the space.", "Our own script averages the atoms' charges, and gives any maximum of the density on a bond between two like atoms of a non-metal or metalloid to those atoms.", "Electrons between the atoms, as in an electride, count as an atom's unless the density has a maximum there."], "structure": {"cell": {"a": 7.663, "b": 15.09, "c": 7.957}, "sites": [["Y", "8d", 0.0019, 0.0938, 0.1798], ["Sc", "4c", 0.3353, 0.25, 0.9959], ["Sc", "8d", 0.1653, 0.1263, 0.6654], ["In", "4c", 0.2061, 0.25, 0.3603], ["In", "4c", 0.4693, 0.25, 0.6193], ["In", "8d", 0.1732, 0.5409, 0.4607]], "relaxed_in": "r²SCAN", "starting_structure": "a guess, made by putting other elements into another crystal's structure, and relaxing or resizing it with learned potentials"}, "values": {"mean_charges_e": {"Y": 1.58, "Sc": 1.44, "In": -1.87}, "mean_basin_volumes_Å3": {"Y": 18.7, "Sc": 13.6, "In": 37.9}}, "ground_state": {"method": "r²SCAN", "program": "our DFT code", "energy_above_hull_meV_per_atom": 0, "magnetic_order": "none"}, "run_times": {"this_property": ["Our DFT code, r²SCAN single point with Bader charges (36 atoms, 100 k-points): 58 s on 16 vCPUs (Intel Xeon)."]}}